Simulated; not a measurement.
{"formula": "RaSe2F10", "space_group": "C2/c", "property": "electric field gradients and quadrupole couplings", "method": {"name": "r²SCAN+rVV10", "program": "dft", "known_error": "In our tests on 74 crystals, 83 quadrupole couplings of various elements lay typically 10% from the measured ones, and within 25% four times in five, though small ones can be far off."}, "notes": ["The gradients are for atoms at rest. Vzz is the tensor's principal value of largest size. A site's number counts its element's sites in the structure's order.", "We haven't compared a gradient at Ra with measurement, so the known error doesn't cover it.", "The values leave out spin–orbit coupling.", "The remaining notes are on the crystal's structure and ground state.", "Nearly all the compounds of Ra from which the hull is built are copies of like elements' compounds, so a missing competing phase is likelier than usual.", "The gap of a halide in r²SCAN+rVV10 is typically 25 to 35% too narrow, by our tests."], "caution": "Some of these results are doubtful; see the notes after them.", "values": {"sites": {"Ra": {"Vzz_1e21_V_per_m2": -9.04, "asymmetry": 0.92}, "Se": {"Vzz_1e21_V_per_m2": -19.7, "asymmetry": 0.1}, "F1": {"Vzz_1e21_V_per_m2": 23.6, "asymmetry": 0.12, "Vzz_axis": "towards a neighbouring Se"}, "F2": {"Vzz_1e21_V_per_m2": 13.9, "asymmetry": 0.21, "Vzz_axis": "towards a neighbouring Se"}, "F3": {"Vzz_1e21_V_per_m2": 17.5, "asymmetry": 0.04, "Vzz_axis": "towards a neighbouring Se"}, "F4": {"Vzz_1e21_V_per_m2": 15.8, "asymmetry": 0.15, "Vzz_axis": "towards a neighbouring Se"}, "F5": {"Vzz_1e21_V_per_m2": 19.3, "asymmetry": 0.07, "Vzz_axis": "towards a neighbouring Se"}}}, "structure": {"cell": {"a": 16.484, "b": 4.784, "c": 10.347, "beta": 113.35}, "sites": [["Ra", "4e", 0, 0.0319, 0.25], ["Se", "8f", 0.1579, 0.4112, 0.5743], ["F", "8f", 0.0569, 0.2426, 0.5471], ["F", "8f", 0.0836, 0.4538, 0.8863], ["F", "8f", 0.1125, 0.3142, 0.1513], ["F", "8f", 0.173, 0.0898, 0.4832], ["F", "8f", 0.1959, 0.2294, 0.7392]], "relaxed_in": "r²SCAN+rVV10", "starting_structure": "a guess, made by putting other elements into another crystal's structure, with its cell estimated from like compounds, by learned potentials and a fit to DFT's volumes"}, "ground_state": {"method": "r²SCAN+rVV10", "program": "dft", "energy_above_hull_meV_per_atom": 0, "magnetic_order": "none"}, "notes_on_the_results": {"notes": ["By Löwdin's projections, F1's p orbital along the axis of Vzz holds 1.60 electrons, and the two across it 1.94 each on average; F3's p orbital along the axis of Vzz holds 1.66 electrons, and the two across it 1.94 each on average; F5's p orbital along the axis of Vzz holds 1.64 electrons, and the two across it 1.94 each on average. These counts move charge from anions to cations, so they compare only between sites with like neighbours, and to about 0.03 electron. In our tests such counts followed large changes of a gradient, but not always those of about 10%.", "Where the asymmetry is near 1, Vzz's sign and axis say little."]}, "run_times": {"this_property": ["r²SCAN+rVV10 single point with electric field gradients (26 atoms, 108 k-points): 12 s on 16 vCPUs (AMD EPYC).", "r²SCAN+rVV10 single point (26 atoms, 108 k-points): 43 s on 16 vCPUs (Intel Xeon).", "Together these used 15 vCPU-minutes."]}}